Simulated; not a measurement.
{"series": "Thermal ALD from TiF4 and SiH4 and then H2", "what_changes": "the film or its face", "about": "These values are gathered from the members' own records, and the series may have further members that aren't given here. A pair of members is compared in the methods that have both. The methods disagree on it if two put it in opposite orders, each by more than any stated margin, and it's otherwise too close to tell if one is within that margin. Signs are counted likewise. A percentage is null where the mean size is within the margin. Agreement between methods doesn't show that they're right.", "quantities": [{"quantity": "the lowest temperature at which the film grows, limited or not, in K", "methods_and_checks": ["Our own mean-field simulations of thermal ALD on one face of the film, every 25 °C from 50 to 650 °C, with rate constants from plane-wave DFT: rev-vdW-DF2's structures and vibrations, and each functional's single points. Doses are 10 Pa of the precursor for 2 s and 100 Pa of each co-reactant for 10 s. optB88-vdW is close kin to rev-vdW-DF2, and RPBE has no dispersion, which can give a molecule a false barrier to landing. The model has only the film's own surface and buries free carbon only where a quantity says so, so it can miss the decomposition that ends a real window. It assumes that by-products never return, so that an uphill cycle can run, that a dose of Si or B limits itself, and that just one layer of a compound film can react in a cycle, and mixes freely. It also assumes that H and a co-reactant's own species don't crowd the precursor's, though in DFT's layers they do. Many windows rest on that, so a note gives rev-vdW-DF2's value with shared crowding where it differs. Each cycle has its own list of steps, whose choice can change a carbon-bearing precursor's growth hundreds of times, and decide whether there is any. A full layer can jam, since a step's products need their whole size in it, which can give a false lack of growth. Growth can be very sensitive to those sizes: making one residue 7% smaller cut one cycle's a hundredfold, and giving fragments that differ only in H their own sizes, in place of one, moved some onsets by over 200 K, in several functionals alike. Growth counts as the film's where it's near its composition, the precursor doesn't go on depositing with its residues, and no one foreign solid stays favoured, with over one atom a nm² of its foreign elements on the face, through all the doses (in unlimited growth, the precursor's) of the last cycle, or of most of the last ones where they swing. One usually is after some dose, so a real film may be impure. Growth doesn't count as self-limited where a longer dose of the precursor, or of a co-reactant with Al or Zn, was found to raise the deposit steeply, to several layers. All four functionals put every checked deposition from a halide, a carbonyl or RuO4 too far uphill, by about half of its enthalpy's mean size, so a lack of growth, or etching, may be false even where they agree. This model missed our pass mark against published processes (70% of each outcome right, and temperatures within 50 K, better than guessing their median and 75% in order). So did an earlier version, whose cases guided its changes. It ran at its own doses, on flat faces, and is fitted to no case, but wasn't built blind to any. Growth counted, self-limited or not, at any temperature that the paper tried, unless one foreign solid stayed favoured. The figures are rev-vdW-DF2's. Its new cases are too few for a pass. Of 6 processes that grew the metal, it grew it in 3, but all of those are just old cases with one more dose. In 6 that grew an oxide or a nitride, it grew no metal, but nothing else either. For 7 precursors, its temperatures of decomposition were a mean 219 K from the published ones (42% of the absolute temperature; +162 K with its sign), or 120 K (23%; +40 K) if their carbon can become graphite, against 85 K for guessing their median. Many of the published ones are only upper bounds, and one is disputed. On the old cases, which are no test of the changes, it grew the metal in 19 of the 24 that did (RPBE in 4, and rev-vdW-DF2 in 2 if every adsorbate crowds every other), and wrongly in 3 of the 11 that didn't. It was off by 78 K (16%; +58 K) in 18 lowest reported temperatures of growth, against 47 K for guessing, and by 267 K (50%; +255 K) in 8 of decomposition, or 126 K (24%; +37 K) with graphite, against 86 K. Temperatures outside 50 to 650 °C count as those ends, and without graphite 9 of the 15 precursors didn't decompose below 650 °C. Most of the processes that grew the metal burn the ligands of Ru, Rh or Ir, and none confirms the model's growth from a chloride, or of a silicide or an aluminide. The model also missed our pass mark on published processes for Co, Cu, Ni, Pt, W and four nitrides, with no silicide or aluminide among them. They were listed beforehand, but the model was then changed after runs on closely related cycles, and a few weren't calculated. In rev-vdW-DF2 it grew the metal in 13 of 15 that did (7 if every adsorbate crowds every other, and 4 in RPBE), though two of those were only a Cu precursor's own decomposition. The count stayed at 13 until more of nitrogen's steps were added, which made it 14, but that came after these results had been seen, so the gain is no test. It grew the metal in just 2 of 12 more that had been set aside as poorer tests. It grew a conducting nitride in 2 of 10 that did, and only from 450 °C. Of 28 that gave an oxide, another nitride or nothing, it wrongly grew the conductor in 11 (4 with that crowding), and nothing in 14. With O₂ or O₃ as the only co-reactant, all 12 processes of Co, Cu, Ni and W really gave oxides, but it gave the metal in 7. It was off by a mean 122 K (23% of the absolute temperature; +89 K with its sign) in 11 lowest reported temperatures of growth, most of all on the nitrides, against 79 K for guessing their median. In 11 temperatures of decomposition, many only bounds and none on Cu or Ni, it was off by 264 K (51%; +264 K), or 135 K (26%; +84 K) with graphite, against 66 K. Those figures count as 650 °C the 2 that didn't grow below that, and the 7 that didn't decompose (1 with graphite)."], "members": [{"member": "C49-TiSi₂(021)", "note": "None up to 923 K in RPBE. With shared crowding, 548 K. TiF3 leaves as fast as its vapour pressure in the model allows at 375 to 450 °C in r²SCAN+rVV10; 325 to 350 °C in optB88-vdW. That rate is an upper bound, and the pressure can be several powers of ten off, so any etching, onset or end of growth there is unsure. In rev-vdW-DF2 at 350 to 400 °C a dose converts or removes nearly all of the main solid in the one layer within reach, so with a deeper reach it might go on.", "rev-vdW-DF2": 473.0, "r²SCAN+rVV10": 473.0, "optB88-vdW": 398.0}, {"member": "C54-TiSi₂(111)", "note": "None up to 923 K in RPBE. With shared crowding, none. TiF3 leaves as fast as its vapour pressure in the model allows at 375 to 425 °C in r²SCAN+rVV10; 325 to 350 °C in optB88-vdW. That rate is an upper bound, and the pressure can be several powers of ten off, so any etching, onset or end of growth there is unsure. In rev-vdW-DF2 at 375 to 400 °C a dose converts or removes nearly all of the main solid in the one layer within reach, so with a deeper reach it might go on. Near or below the simulated amounts of F* and Si*, DFT's layers rebuild the face or react, so their saturation is unsure, and a real face may go on reacting.", "rev-vdW-DF2": 523.0, "r²SCAN+rVV10": 473.0, "optB88-vdW": 448.0}, {"member": "C54-TiSi₂(131)", "note": "TiF3 leaves as fast as its vapour pressure in the model allows at 275 to 325 °C in rev-vdW-DF2; 375 to 475 °C in r²SCAN+rVV10; 325 to 400 °C in optB88-vdW. That rate is an upper bound, and the pressure can be several powers of ten off, so any etching, onset or end of growth there is unsure. Near or below the simulated amounts of Si*, DFT's layers rebuild the face or react, so their saturation is unsure, and a real face may go on reacting.", "rev-vdW-DF2": 673.0, "r²SCAN+rVV10": 723.0, "optB88-vdW": 673.0, "RPBE": 623.0}, {"member": "Ti₅Si₃(0001)", "note": "None up to 923 K in rev-vdW-DF2, r²SCAN+rVV10 and optB88-vdW. With shared crowding, 473 K. TiF3 leaves as fast as its vapour pressure in the model allows at 375 to 500 °C in r²SCAN+rVV10; 325 to 400 °C in optB88-vdW. That rate is an upper bound, and the pressure can be several powers of ten off, so any etching, onset or end of growth there is unsure. Whether the film grows up to 400 °C in rev-vdW-DF2 is reversed if a metal atom can join or leave the film with one halogen, as at a kink. In rev-vdW-DF2 at 375 to 400 °C a dose converts or removes nearly all of the main solid in the one layer within reach, so with a deeper reach it might go on.", "RPBE": 473.0}], "agreement": {"all methods but RPBE": {"on_each_member's_sign": {"agree": 3, "disagree": 0}, "on_each_pair's_order": {"agree": 2, "disagree": 0, "too_close_to_tell": 1}}, "all methods": {"on_each_member's_sign": {"agree": 3, "disagree": 0}, "on_each_pair's_order": {"agree": 2, "disagree": 0, "too_close_to_tell": 1}}, "r²SCAN+rVV10 against rev-vdW-DF2": {"on_each_member's_sign": {"agree": 3, "disagree": 0}, "on_each_pair's_order": {"agree": 2, "disagree": 0, "too_close_to_tell": 1}, "mean_difference": 0.0, "mean_absolute_difference_as_percent_of_the_mean_size": 6.0, "mean_absolute_difference_in_changes_between_members_as_percent_of_their_mean_size": 50.0}, "optB88-vdW against rev-vdW-DF2": {"on_each_member's_sign": {"agree": 3, "disagree": 0}, "on_each_pair's_order": {"agree": 3, "disagree": 0}, "mean_difference": -50.0, "mean_absolute_difference_as_percent_of_the_mean_size": 9.0, "mean_absolute_difference_in_changes_between_members_as_percent_of_their_mean_size": 37.5}}}, {"quantity": "the width of the film's window of self-limited growth up to 400 °C, in K (25 for each temperature in it)", "methods_and_checks": ["Our own mean-field simulations of thermal ALD on one face of the film, every 25 °C from 50 to 650 °C, with rate constants from plane-wave DFT: rev-vdW-DF2's structures and vibrations, and each functional's single points. Doses are 10 Pa of the precursor for 2 s and 100 Pa of each co-reactant for 10 s. optB88-vdW is close kin to rev-vdW-DF2, and RPBE has no dispersion, which can give a molecule a false barrier to landing. The model has only the film's own surface and buries free carbon only where a quantity says so, so it can miss the decomposition that ends a real window. It assumes that by-products never return, so that an uphill cycle can run, that a dose of Si or B limits itself, and that just one layer of a compound film can react in a cycle, and mixes freely. It also assumes that H and a co-reactant's own species don't crowd the precursor's, though in DFT's layers they do. Many windows rest on that, so a note gives rev-vdW-DF2's value with shared crowding where it differs. Each cycle has its own list of steps, whose choice can change a carbon-bearing precursor's growth hundreds of times, and decide whether there is any. A full layer can jam, since a step's products need their whole size in it, which can give a false lack of growth. Growth can be very sensitive to those sizes: making one residue 7% smaller cut one cycle's a hundredfold, and giving fragments that differ only in H their own sizes, in place of one, moved some onsets by over 200 K, in several functionals alike. Growth counts as the film's where it's near its composition, the precursor doesn't go on depositing with its residues, and no one foreign solid stays favoured, with over one atom a nm² of its foreign elements on the face, through all the doses (in unlimited growth, the precursor's) of the last cycle, or of most of the last ones where they swing. One usually is after some dose, so a real film may be impure. Growth doesn't count as self-limited where a longer dose of the precursor, or of a co-reactant with Al or Zn, was found to raise the deposit steeply, to several layers. All four functionals put every checked deposition from a halide, a carbonyl or RuO4 too far uphill, by about half of its enthalpy's mean size, so a lack of growth, or etching, may be false even where they agree. This model missed our pass mark against published processes (70% of each outcome right, and temperatures within 50 K, better than guessing their median and 75% in order). So did an earlier version, whose cases guided its changes. It ran at its own doses, on flat faces, and is fitted to no case, but wasn't built blind to any. Growth counted, self-limited or not, at any temperature that the paper tried, unless one foreign solid stayed favoured. The figures are rev-vdW-DF2's. Its new cases are too few for a pass. Of 6 processes that grew the metal, it grew it in 3, but all of those are just old cases with one more dose. In 6 that grew an oxide or a nitride, it grew no metal, but nothing else either. For 7 precursors, its temperatures of decomposition were a mean 219 K from the published ones (42% of the absolute temperature; +162 K with its sign), or 120 K (23%; +40 K) if their carbon can become graphite, against 85 K for guessing their median. Many of the published ones are only upper bounds, and one is disputed. On the old cases, which are no test of the changes, it grew the metal in 19 of the 24 that did (RPBE in 4, and rev-vdW-DF2 in 2 if every adsorbate crowds every other), and wrongly in 3 of the 11 that didn't. It was off by 78 K (16%; +58 K) in 18 lowest reported temperatures of growth, against 47 K for guessing, and by 267 K (50%; +255 K) in 8 of decomposition, or 126 K (24%; +37 K) with graphite, against 86 K. Temperatures outside 50 to 650 °C count as those ends, and without graphite 9 of the 15 precursors didn't decompose below 650 °C. Most of the processes that grew the metal burn the ligands of Ru, Rh or Ir, and none confirms the model's growth from a chloride, or of a silicide or an aluminide. The model also missed our pass mark on published processes for Co, Cu, Ni, Pt, W and four nitrides, with no silicide or aluminide among them. They were listed beforehand, but the model was then changed after runs on closely related cycles, and a few weren't calculated. In rev-vdW-DF2 it grew the metal in 13 of 15 that did (7 if every adsorbate crowds every other, and 4 in RPBE), though two of those were only a Cu precursor's own decomposition. The count stayed at 13 until more of nitrogen's steps were added, which made it 14, but that came after these results had been seen, so the gain is no test. It grew the metal in just 2 of 12 more that had been set aside as poorer tests. It grew a conducting nitride in 2 of 10 that did, and only from 450 °C. Of 28 that gave an oxide, another nitride or nothing, it wrongly grew the conductor in 11 (4 with that crowding), and nothing in 14. With O₂ or O₃ as the only co-reactant, all 12 processes of Co, Cu, Ni and W really gave oxides, but it gave the metal in 7. It was off by a mean 122 K (23% of the absolute temperature; +89 K with its sign) in 11 lowest reported temperatures of growth, most of all on the nitrides, against 79 K for guessing their median. In 11 temperatures of decomposition, many only bounds and none on Cu or Ni, it was off by 264 K (51%; +264 K), or 135 K (26%; +84 K) with graphite, against 66 K. Those figures count as 650 °C the 2 that didn't grow below that, and the 7 that didn't decompose (1 with graphite)."], "members": [{"member": "C49-TiSi₂(021)", "note": "With shared crowding, 150 K. TiF3 leaves as fast as its vapour pressure in the model allows at 375 to 450 °C in r²SCAN+rVV10; 325 to 350 °C in optB88-vdW. That rate is an upper bound, and the pressure can be several powers of ten off, so any etching, onset or end of growth there is unsure. In rev-vdW-DF2 at 350 to 400 °C a dose converts or removes nearly all of the main solid in the one layer within reach, so with a deeper reach it might go on.", "RPBE": 0.0}, {"member": "C54-TiSi₂(111)", "note": "With shared crowding, 0 K. TiF3 leaves as fast as its vapour pressure in the model allows at 375 to 425 °C in r²SCAN+rVV10; 325 to 350 °C in optB88-vdW. That rate is an upper bound, and the pressure can be several powers of ten off, so any etching, onset or end of growth there is unsure. In rev-vdW-DF2 at 375 to 400 °C a dose converts or removes nearly all of the main solid in the one layer within reach, so with a deeper reach it might go on. Near or below the simulated amounts of F* and Si*, DFT's layers rebuild the face or react, so their saturation is unsure, and a real face may go on reacting.", "rev-vdW-DF2": 175.0, "RPBE": 0.0}, {"member": "C54-TiSi₂(131)", "note": "TiF3 leaves as fast as its vapour pressure in the model allows at 275 to 325 °C in rev-vdW-DF2; 375 to 475 °C in r²SCAN+rVV10; 325 to 400 °C in optB88-vdW. That rate is an upper bound, and the pressure can be several powers of ten off, so any etching, onset or end of growth there is unsure. Near or below the simulated amounts of Si*, DFT's layers rebuild the face or react, so their saturation is unsure, and a real face may go on reacting.", "r²SCAN+rVV10": 0.0}, {"member": "Ti₅Si₃(0001)", "note": "With shared crowding, 25 K. TiF3 leaves as fast as its vapour pressure in the model allows at 375 to 500 °C in r²SCAN+rVV10; 325 to 400 °C in optB88-vdW. That rate is an upper bound, and the pressure can be several powers of ten off, so any etching, onset or end of growth there is unsure. Whether the film grows up to 400 °C in rev-vdW-DF2 is reversed if a metal atom can join or leave the film with one halogen, as at a kink. In rev-vdW-DF2 at 375 to 400 °C a dose converts or removes nearly all of the main solid in the one layer within reach, so with a deeper reach it might go on.", "rev-vdW-DF2": 0.0, "r²SCAN+rVV10": 0.0, "optB88-vdW": 0.0}]}]}